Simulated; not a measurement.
{"material": "Fm-3m ThO₂(110) on C2/c ZrMo₂O₈(001)", "family": "junctions of semiconductors and insulators", "design": {"substrate": "ZrMo2O8", "film": "ThO2", "fit": 1}, "method": "One abrupt interface between two stoichiometric slabs in vacuum, at 0 K, with the film strained to the substrate. Indices are on the axes of each space group's standard setting. Each crystal was relaxed beforehand in r²SCAN+rVV10 in VASP. The learned potential PET-MAD ranked its faces and endings, and with D3 chose the arrangement, and but for magnetic metals and some other magnets set the film's thinning and inner displacements and each slab's far face, which DFT holds as they are. r²SCAN+rVV10 in our DFT code (PAW, 480 eV, dipole correction) relaxed up to 6 Å on each side of the interface, and the same atoms of each slab alone, for up to three pairs of endings. The values are those of the pair with the highest work of separation less the cost of its two cuts, which is the potential's less what the bare slabs gain in DFT. Band edges are those of the unstrained bulk crystals in HSE06, plus any spin–orbit shift from r²SCAN in VASP, lined up by the atoms' potentials in each slab's middle, and followed to the interface along any field there.", "check_against_measurements": {"summary": "The valence offsets were compared with published measurements on 103 pairs, whatever face was measured, and the conduction offsets on 40, many of them derived from measured gaps. They were 0.91 and 0.93 eV off (root mean square). Half of the valence offsets were within 0.38 eV, but 19 missed by over 1 eV, and the worst by 3.9 eV. Sorted afterwards, those with a face that is said to be made neutral by a partly filled plane, or with a warning of a field, did no better than predicting no change, and those with a gap of over 6 eV were about 1.2 eV off. The work and the dipole are unchecked. About a fifth of the library was added after this comparison: most of its magnets, ordered alloys and semimetals, every crystal of over 24 atoms, and those with Pr, Nd or a noble gas.", "properties": {"valence offset": {"bar": "missed, with a mean error in a change of 0.92 eV, against a bar of 0.35 and 1.76 for predicting no change", "least_change_taken_as_resolved": "0.95 eV"}, "conduction offset": {"bar": "missed, with a mean error in a change of 0.70 eV, against a bar of 0.35 and 1.42 for predicting no change", "least_change_taken_as_resolved": "0.95 eV"}}}, "known_limit": "Our DFT code often warns that a k-mesh, which is shifted off Γ, lacks the crystal's symmetry. For 107 bulk crystals with that warning, the HSE06 gaps were within 0.1 eV of VASP's. Its effect on the slabs is untested.", "warnings": ["Nothing tests how far the two crystals would react in time, or whether this interface could be grown. Other faces, endings or oxygen contents can give very different values."], "substrate": {"formula": "ZrMo2O8", "space_group": "C2/c", "lattice_lengths_A": [11.479, 7.852, 7.46], "face": "(001)", "cells_in_the_ending": 1, "outer_planes_before_relaxing": "O₂, O₂ at 0.8 Å, ZrMo₂ at 1.2 Å, O₂ at 1.6 Å", "on_the_relaxed_bare_face": "each element's outermost atom lies at a depth of 0.0 Å for O, 1.2 Å for Zr and 1.2 Å for Mo", "hse06_gap_eV": 4.33, "r2scan_rvv10_gap_without_spin_orbit_coupling_eV": 3.3, "spin_orbit_coupling_included": true, "bare_ionisation_energy_eV": 9.1, "bare_electron_affinity_eV": 4.77}, "film": {"formula": "ThO2", "space_group": "Fm-3m", "lattice_lengths_A": [5.59, 5.59, 5.59], "face": "(110)", "cells_in_the_ending": 1, "outer_planes_before_relaxing": "ThO₂, ThO₂ at 2.0 Å", "on_the_relaxed_bare_face": "each element's outermost atom lies at a depth of 0.0 Å for O and 0.1 Å for Th", "note": "The lattice lengths are the unstrained crystal's, and the bare levels the strained film's.", "hse06_gap_eV": 6.03, "r2scan_rvv10_gap_without_spin_orbit_coupling_eV": 4.88, "spin_orbit_coupling_included": true, "bare_ionisation_energy_eV": 5.91, "bare_electron_affinity_eV": -0.12}, "fit": "2 cells of ThO₂(110) on 1 of ZrMo₂O₈(001), with [1-12] along [1-10], in 45.1 Å² and 126 atoms; the film is strained by +2.7% and −0.7% in the plane and −0.6% along its normal", "values": {"valence_offset_eV": 0.73, "conduction_offset_eV": 2.44, "work_of_separation_J_per_m2": 1.2, "shortest_distance_across_A": 1.88, "interface_dipole_eV": -2.46, "alignment": "staggered (type II), with the lower conduction edge in ZrMo₂O₈ and the higher valence edge in ThO₂"}, "standard_errors": {}, "definitions": {"valence_offset_eV": "The film's valence edge less the substrate's.", "conduction_offset_eV": "The film's conduction edge less the substrate's.", "work_of_separation_J_per_m2": "The energy to part the interface into two relaxed slabs, with the film still strained.", "shortest_distance_across_A": "The shortest distance between an atom of the substrate and one of the film.", "interface_dipole_eV": "How far joining raises the film's levels against the substrate's, from where a common vacuum level puts them."}, "search": ["the learned potential PET-MAD, with D3's dispersion, relaxed 32 placings, and has a work of separation of 1.15 J/m² for this one", "ZrMo₂O₈ ends, before relaxing and in one cell of its face, in O₂, O₂ at 0.8 Å, ZrMo₂ at 1.2 Å, O₂ at 1.6 Å", "ThO₂ ends, before relaxing and in one cell of its face, in ThO₂, ThO₂ at 2.0 Å"], "other_endings": [], "bonding": "shortest distance across 1.88 Å (O–Mo, the film's atom first); contacts within 1.17 times their covalent radii and 0.7 Å of both atoms' shortest: O–Mo 2.2 per nm² at 1.88 Å, Th–O 6.7 per nm² at 2.43–2.67 Å", "structure": {"cell_A": [[6.954, 0.0, 0.0], [2.52, 6.481, 0.0], [0.0, 0.0, 51.2]], "symbols": "O O O O Mo Zr Mo O O O O O O O O Mo Zr Mo O O O O O O O O Mo Zr Mo O O O O O O O O Mo Zr Mo O O O O O O O O Mo Zr Mo O O O O O O O O Mo Zr Mo O O O O Th O O Th O O Th O O Th O O Th O O Th O O Th O O Th O O Th O O Th O O Th O O Th O O Th O O Th O O Th O O Th O O Th O O Th O O Th O O Th O O", "substrate_atoms": 66, "positions_from_the_learned_potential_A": [[4.47, 0.0, 6.79], [7.08, 1.48, 6.96], [5.86, 3.84, 7.75], [8.52, 4.08, 7.58], [5.73, 6.42, 8.04], [8.94, 6.14, 8.03], [7.24, 2.9, 8.06], [4.04, 5.75, 7.76], [2.8, 1.54, 8.42], [7.09, 5.94, 9.23], [6.6, 1.32, 9.28], [7.4, 3.37, 10.01], [2.42, 5.29, 10.05], [3.98, 3.04, 10.65], [5.2, 5.46, 10.84], [6.64, 1.82, 11.17], [7.31, 5.13, 11.2], [3.69, 4.6, 11.21], [5.27, 0.74, 11.47], [0.99, 0.94, 11.77], [6.47, 3.33, 12.26], [2.0, 4.55, 12.37], [4.19, 4.44, 13.14], [6.68, 5.66, 13.26], [2.69, 1.52, 13.81], [5.38, 1.75, 14.08], [2.48, 4.36, 14.29], [5.84, 3.8, 14.33], [4.01, 0.65, 14.38], [7.92, 3.49, 14.59], [9.11, 5.92, 14.86], [3.81, 3.69, 15.41], [5.85, 5.58, 15.52], [4.01, 1.17, 16.3], [6.05, 3.05, 16.41], [0.75, 0.83, 16.96], [1.94, 3.25, 17.23], [5.84, 6.09, 17.44], [4.02, 2.94, 17.49], [7.38, 2.38, 17.54], [4.48, 4.99, 17.74], [7.17, 5.22, 18.02], [3.18, 1.09, 18.57], [5.67, 2.3, 18.68], [0.9, 2.19, 19.45], [3.39, 3.41, 19.57], [8.92, 5.77, 20.05], [4.65, 5.98, 20.43], [6.12, 2.14, 20.55], [2.55, 1.54, 20.65], [3.27, 4.89, 20.66], [4.63, 1.25, 20.93], [5.85, 3.68, 21.21], [7.45, 1.44, 21.66], [2.57, 3.33, 21.84], [3.19, 5.39, 22.57], [2.7, 0.88, 22.9], [6.3, 5.21, 24.36], [5.4, 0.96, 23.84], [2.44, 3.84, 23.71], [0.57, 0.72, 23.62], [3.75, 0.41, 24.43], [7.92, 2.93, 23.95], [3.72, 2.99, 24.54], [2.22, 5.35, 24.73], [1.77, 0.59, 25.2], [1.39, 2.89, 44.29], [3.6, 2.03, 44.41], [1.38, 0.52, 44.41], [2.64, 6.14, 42.65], [7.16, 2.1, 42.51], [2.55, 3.7, 42.51], [1.38, 2.9, 40.52], [3.68, 2.09, 40.55], [1.31, 0.47, 40.55], [2.64, 6.14, 38.59], [7.15, 2.09, 38.59], [2.57, 3.71, 38.59], [1.38, 2.9, 36.63], [3.67, 2.09, 36.63], [1.31, 0.47, 36.63], [2.64, 6.14, 34.66], [7.15, 2.09, 34.66], [2.57, 3.71, 34.66], [1.38, 2.9, 32.7], [3.67, 2.09, 32.7], [1.31, 0.47, 32.7], [2.63, 6.15, 30.73], [7.13, 2.05, 30.79], [2.54, 3.71, 30.68], [1.37, 2.89, 28.69], [3.84, 2.04, 28.78], [1.41, 0.51, 28.86], [2.85, 6.1, 26.92], [6.85, 1.89, 27.05], [2.62, 3.73, 27.06], [6.12, 6.13, 44.29], [8.33, 5.27, 44.41], [6.12, 3.76, 44.41], [4.86, 2.9, 42.65], [4.95, 5.34, 42.51], [4.76, 0.45, 42.51], [6.12, 6.14, 40.52], [8.41, 5.33, 40.55], [6.04, 3.71, 40.55], [4.86, 2.9, 38.59], [4.93, 5.33, 38.59], [4.78, 0.47, 38.59], [6.12, 6.14, 36.63], [8.41, 5.33, 36.63], [6.04, 3.71, 36.63], [4.86, 2.9, 34.66], [4.93, 5.33, 34.66], [4.78, 0.47, 34.66], [6.12, 6.14, 32.7], [8.41, 5.33, 32.7], [6.04, 3.71, 32.7], [4.88, 2.9, 30.73], [4.93, 5.33, 30.75], [4.77, 0.45, 30.81], [6.13, 6.13, 28.77], [8.39, 5.52, 28.72], [6.13, 3.74, 28.9], [4.83, 2.93, 26.89], [4.89, 5.18, 27.1], [4.22, 0.71, 26.27]], "relaxed_positions_A": [[4.47, 0.0, 6.79], [7.08, 1.48, 6.96], [5.86, 3.84, 7.75], [8.52, 4.08, 7.58], [5.73, 6.42, 8.04], [8.94, 6.14, 8.03], [7.24, 2.9, 8.06], [4.04, 5.75, 7.76], [2.8, 1.54, 8.42], [7.09, 5.94, 9.23], [6.6, 1.32, 9.28], [7.4, 3.37, 10.01], [2.42, 5.29, 10.05], [3.98, 3.04, 10.65], [5.2, 5.46, 10.84], [6.64, 1.82, 11.17], [7.31, 5.13, 11.2], [3.69, 4.6, 11.21], [5.27, 0.74, 11.47], [0.99, 0.94, 11.77], [6.47, 3.33, 12.26], [2.0, 4.55, 12.37], [4.19, 4.44, 13.14], [6.68, 5.66, 13.26], [2.69, 1.52, 13.81], [5.38, 1.75, 14.08], [2.48, 4.36, 14.29], [5.84, 3.8, 14.33], [4.01, 0.65, 14.38], [7.92, 3.49, 14.59], [9.11, 5.92, 14.86], [3.81, 3.69, 15.41], [5.85, 5.58, 15.52], [4.01, 1.17, 16.3], [6.05, 3.05, 16.41], [0.75, 0.83, 16.96], [1.94, 3.25, 17.23], [5.84, 6.09, 17.44], [4.02, 2.94, 17.49], [7.38, 2.38, 17.54], [4.48, 4.99, 17.74], [7.17, 5.22, 18.02], [3.18, 1.09, 18.57], [5.67, 2.3, 18.68], [0.9, 2.19, 19.45], [3.39, 3.41, 19.57], [8.9, 5.77, 20.06], [4.63, 5.99, 20.41], [6.12, 2.16, 20.56], [2.56, 1.54, 20.7], [3.25, 4.9, 20.66], [4.63, 1.26, 20.93], [5.84, 3.7, 21.18], [7.44, 1.47, 21.66], [2.53, 3.35, 21.83], [3.21, 5.4, 22.56], [2.69, 0.89, 22.84], [6.34, 5.22, 24.27], [5.43, 0.99, 23.79], [2.44, 3.87, 23.72], [0.6, 0.75, 23.63], [3.78, 0.42, 24.42], [7.93, 2.94, 23.96], [3.72, 2.99, 24.51], [2.24, 5.36, 24.73], [1.82, 0.57, 25.17], [1.39, 2.86, 44.34], [3.6, 2.0, 44.46], [1.38, 0.49, 44.46], [2.64, 6.11, 42.7], [7.17, 2.07, 42.56], [2.55, 3.67, 42.56], [1.39, 2.87, 40.57], [3.68, 2.06, 40.6], [1.31, 0.44, 40.6], [2.64, 6.11, 38.64], [7.15, 2.06, 38.64], [2.57, 3.68, 38.64], [1.38, 2.87, 36.68], [3.68, 2.06, 36.68], [1.31, 0.44, 36.68], [2.64, 6.11, 34.72], [7.15, 2.06, 34.72], [2.57, 3.68, 34.72], [1.38, 2.87, 32.75], [3.68, 2.06, 32.75], [1.31, 0.44, 32.75], [2.64, 6.13, 30.81], [7.14, 2.04, 30.81], [2.55, 3.69, 30.72], [1.37, 2.88, 28.74], [3.82, 2.0, 28.79], [1.38, 0.49, 28.88], [2.85, 6.08, 26.96], [6.87, 1.88, 27.04], [2.65, 3.73, 27.07], [6.13, 6.1, 44.34], [8.34, 5.24, 44.46], [6.12, 3.73, 44.46], [4.86, 2.87, 42.7], [4.95, 5.31, 42.56], [4.77, 0.43, 42.56], [6.12, 6.11, 40.57], [8.41, 5.3, 40.6], [6.05, 3.68, 40.6], [4.86, 2.87, 38.64], [4.94, 5.3, 38.64], [4.79, 0.44, 38.64], [6.12, 6.11, 36.68], [8.41, 5.3, 36.68], [6.05, 3.68, 36.68], [4.86, 2.87, 34.72], [4.94, 5.3, 34.72], [4.79, 0.44, 34.72], [6.12, 6.11, 32.75], [8.41, 5.3, 32.75], [6.05, 3.68, 32.75], [4.88, 2.86, 30.8], [4.93, 5.3, 30.79], [4.78, 0.43, 30.83], [6.11, 6.1, 28.85], [8.38, 5.47, 28.74], [6.12, 3.7, 28.9], [4.84, 2.94, 26.93], [4.91, 5.19, 27.09], [4.27, 0.68, 26.21]], "largest_force_eV_per_A": 0.065}, "run_times": ["structure search with the learned potential PET-MAD and D3 (126 atoms): 405 s on 16 vCPUs (AMD EPYC).", "r²SCAN+rVV10 potentials and edges of a bulk crystal in our DFT code, 2 runs (3 to 22 atoms): 4 to 9 s each on 16 vCPUs (AMD EPYC).", "HSE06 band edges of a bulk crystal in our DFT code (22 atoms): 20 s on 60 vCPUs (AMD EPYC).", "HSE06 band edges of a bulk crystal in our DFT code (3 atoms): 6 s on 16 vCPUs (AMD EPYC).", "r²SCAN+rVV10 relaxation of a slab in our DFT code, 3 runs (60 to 126 atoms): 126 to 813 s each on 16 vCPUs (Intel Xeon).", "r²SCAN+rVV10 single point of a slab in our DFT code, 3 runs (60 to 126 atoms): 30 to 184 s each on 16 vCPUs (AMD EPYC, Intel Xeon)."]}